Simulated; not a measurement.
{"material": "R-3m TlBiS₂(10-11) on P4₂/mnm SnO₂(100)", "family": "junctions of semiconductors and insulators", "design": {"substrate": "SnO2", "film": "TlBiS2", "fit": 1}, "method": "One abrupt interface between two stoichiometric slabs in vacuum, at 0 K, with the film strained to the substrate. Indices are on the axes of each space group's standard setting. Each crystal was relaxed beforehand in r²SCAN+rVV10 in VASP. The learned potential PET-MAD ranked its faces and endings, and with D3 chose the arrangement, and but for magnetic metals and some other magnets set the film's thinning and inner displacements and each slab's far face, which DFT holds as they are. r²SCAN+rVV10 in our DFT code (PAW, 480 eV, dipole correction) relaxed up to 6 Å on each side of the interface, and the same atoms of each slab alone, for up to three pairs of endings. The values are those of the pair with the highest work of separation less the cost of its two cuts, which is the potential's less what the bare slabs gain in DFT. Band edges are those of the unstrained bulk crystals in HSE06, plus any spin–orbit shift, lined up by the atoms' potentials in each slab's middle, and followed to the interface along any field there. The spin–orbit shifts of TlBiS₂ are HSE06's own, on that build. They're how far the whole zone's edges move, against the mean potential, when the coupling is turned on. The spin–orbit shifts of SnO₂ are from r²SCAN in VASP.", "check_against_measurements": {"summary": "The valence offsets were compared with published measurements on 103 pairs, whatever face was measured, and the conduction offsets on 40, many of them derived from measured gaps. They were 0.91 and 0.93 eV off (root mean square). Half of the valence offsets were within 0.38 eV, but 19 missed by over 1 eV, and the worst by 3.9 eV. Sorted afterwards, those with a face that is said to be made neutral by a partly filled plane, or with a warning of a field, did no better than predicting no change, and those with a gap of over 6 eV were about 1.2 eV off. The work and the dipole are unchecked. About a fifth of the library was added after this comparison: most of its magnets, ordered alloys and semimetals, every crystal of over 24 atoms, and those with Pr, Nd or a noble gas.", "properties": {"valence offset": {"bar": "missed, with a mean error in a change of 0.92 eV, against a bar of 0.35 and 1.76 for predicting no change", "least_change_taken_as_resolved": "0.95 eV"}, "conduction offset": {"bar": "missed, with a mean error in a change of 0.70 eV, against a bar of 0.35 and 1.42 for predicting no change", "least_change_taken_as_resolved": "0.95 eV"}}}, "known_limit": "Our DFT code often warns that a k-mesh, which is shifted off Γ, lacks the crystal's symmetry. For 107 bulk crystals with that warning, the HSE06 gaps were within 0.1 eV of VASP's. Its effect on the slabs is untested.", "warnings": ["Nothing tests how far the two crystals would react in time, or whether this interface could be grown. Other faces, endings or oxygen contents can give very different values."], "caution": "Some of these results are doubtful; see the notes after them.", "substrate": {"formula": "SnO2", "space_group": "P4_2/mnm", "lattice_lengths_A": [4.752, 4.752, 3.205], "face": "(100)", "cells_in_the_ending": 1, "outer_planes_before_relaxing": "O, Sn at 0.9 Å, O at 1.8 Å, O at 2.4 Å", "on_the_relaxed_bare_face": "each element's outermost atom lies at a depth of 0.0 Å for O and 1.0 Å for Sn", "hse06_gap_eV": 2.85, "r2scan_rvv10_gap_without_spin_orbit_coupling_eV": 1.75, "spin_orbit_coupling_included": true, "bare_ionisation_energy_eV": 9.28, "bare_electron_affinity_eV": 6.43}, "film": {"formula": "TlBiS2", "space_group": "R-3m", "lattice_lengths_A": [4.101, 4.101, 22.053], "face": "(10-11)", "cells_in_the_ending": 2, "outer_planes_before_relaxing": "Tl, S₂ at 0.8 Å, Bi₂ at 1.8 Å, S₂ at 2.7 Å", "on_the_relaxed_bare_face": "each element's outermost atom lies at a depth of 0.0 Å for Tl, 0.9 Å for S and 1.7 Å for Bi", "note": "The lattice lengths are the unstrained crystal's, and the bare levels the strained film's.", "hse06_gap_eV": 0.23, "r2scan_rvv10_gap_without_spin_orbit_coupling_eV": 0.58, "spin_orbit_coupling_included": true, "bare_ionisation_energy_eV": 4.55, "bare_electron_affinity_eV": 4.32}, "fit": "2 cells of TlBiS₂(10-11) on 4 of SnO₂(100), with [01-1-1] along [01-2], in 60.9 Å² and 152 atoms; the film is strained by +3.4% and −3.5% in the plane and +0.2% along its normal", "values": {"valence_offset_eV": 2.98, "conduction_offset_eV": 0.36, "work_of_separation_J_per_m2": 0.55, "shortest_distance_across_A": 2.6, "interface_dipole_eV": -1.75, "alignment": "a broken gap (type III), with the lower conduction edge in SnO₂ and the higher valence edge in TlBiS₂"}, "standard_errors": {"work_of_separation_J_per_m2": 0.02, "valence_offset_eV": 0.21, "conduction_offset_eV": 0.21, "interface_dipole_eV": 0.2, "shortest_distance_across_A": 0.1}, "definitions": {"valence_offset_eV": "The film's valence edge less the substrate's.", "conduction_offset_eV": "The film's conduction edge less the substrate's.", "work_of_separation_J_per_m2": "The energy to part the interface into two relaxed slabs, with the film still strained.", "shortest_distance_across_A": "The shortest distance between an atom of the substrate and one of the film.", "interface_dipole_eV": "How far joining raises the film's levels against the substrate's, from where a common vacuum level puts them.", "standard_errors": "Rough allowances for tied endings, a field in a slab, charge in r²SCAN's bands or a semimetal's gap on the k-mesh. They aren't statistical, and leave out the method's own error."}, "search": ["the learned potential PET-MAD, with D3's dispersion, relaxed 32 placings of 2 pairs of endings, and has a work of separation of 0.54 J/m² for this one", "SnO₂ ends, before relaxing and in one cell of its face, in O, Sn at 0.9 Å, O at 1.8 Å, O at 2.4 Å", "TlBiS₂(10-11) is made neutral by a partly filled outer plane, and ends, before relaxing and in 2 cells of its face, in Tl, S₂ at 0.8 Å, Bi₂ at 1.8 Å, S₂ at 2.7 Å"], "other_endings": ["in the same DFT with TlBiS₂ ending in Bi, S₂ at 0.9 Å, Tl₂ at 1.8 Å, S₂ at 2.6 Å, which ranks 0.01 J/m² behind: valence offset +3.13 eV, conduction offset +0.51 eV, dipole −1.76 eV and work of separation 0.59 J/m², with a bare ionisation energy of 4.39 eV for TlBiS₂ and Bi–O nearest across (its joined cell's furthest atom, of S, moved 0.88 Å; less sure, for charge in r²SCAN's own bands)", "another pair of endings ties with the first, in this ranking or in the potential's alone, so its values could have come first"], "bonding": "shortest distance across 2.60 Å (Tl–O, the film's atom first); contacts within 1.17 times their covalent radii and 0.7 Å of both atoms' shortest: S–Sn 1.6 per nm² at 2.64 Å, Tl–Sn 1.6 per nm² at 3.04 Å", "structure": {"cell_A": [[6.41, 4.752, 0.0], [-6.41, 4.752, 0.0], [0.0, 0.0, 57.6]], "symbols": "O Sn O O Sn O O Sn O O Sn O O Sn O O Sn O O Sn O O Sn O O Sn O O Sn O O Sn O O Sn O O Sn O O Sn O O Sn O O Sn O O Sn O O Sn O O Sn O O Sn O O Sn O O Sn O O Sn O O Sn O O Sn O O Sn O O Sn O O Sn O O Sn O O Sn O O Sn O O Sn O Tl S S Bi Bi S S Tl Tl S S Bi Bi S S Tl Tl S S Bi Bi S S Tl Tl S S Bi Bi S S Tl Tl S S Bi Bi S S Tl Tl S S Bi Bi S S Tl Tl S S Bi Bi S S Tl", "substrate_atoms": 96, "positions_from_the_learned_potential_A": [[-3.21, 6.48, 6.8], [-1.6, 7.07, 7.83], [3.2, 3.43, 8.69], [-1.6, 5.72, 9.35], [-3.21, 4.76, 10.23], [4.81, 3.82, 11.14], [-3.2, 6.2, 11.69], [-1.6, 7.13, 12.6], [3.2, 3.3, 13.53], [-1.6, 5.68, 14.06], [-3.2, 4.75, 14.98], [4.81, 3.83, 15.9], [-3.2, 6.2, 16.43], [-1.6, 7.13, 17.36], [3.2, 3.3, 18.28], [-1.6, 5.68, 18.81], [-3.2, 4.75, 19.73], [4.81, 3.84, 20.67], [-3.18, 6.17, 21.23], [-1.59, 7.14, 22.12], [3.19, 3.32, 23.0], [-1.58, 5.79, 23.68], [-3.18, 4.63, 24.54], [4.66, 4.07, 25.54], [-0.0, 1.73, 6.8], [1.6, 2.32, 7.83], [0.0, 3.43, 8.69], [-4.81, 5.72, 9.35], [-0.0, 0.01, 10.23], [1.6, 3.82, 11.14], [0.0, 1.45, 11.69], [1.6, 2.38, 12.6], [-0.0, 3.3, 13.53], [-4.81, 5.68, 14.06], [0.0, 0.0, 14.98], [1.6, 3.83, 15.9], [-0.0, 1.45, 16.43], [1.6, 2.38, 17.36], [-0.0, 3.3, 18.28], [-4.81, 5.68, 18.81], [0.0, 0.0, 19.73], [1.6, 3.81, 20.66], [-0.0, 1.41, 21.23], [1.61, 2.33, 22.09], [0.03, 3.29, 23.0], [-4.78, 5.77, 23.72], [-0.02, 0.05, 24.61], [1.68, 4.19, 25.56], [-0.0, 6.48, 6.8], [1.6, 7.07, 7.83], [0.0, 8.18, 8.69], [1.6, 5.72, 9.35], [-0.0, 4.76, 10.23], [-4.81, 3.82, 11.14], [0.0, 6.2, 11.69], [1.6, 7.13, 12.6], [0.0, 8.05, 13.53], [1.6, 5.68, 14.06], [0.0, 4.75, 14.98], [-4.81, 3.83, 15.9], [0.0, 6.2, 16.43], [1.6, 7.13, 17.36], [0.0, 8.05, 18.28], [1.6, 5.68, 18.81], [0.0, 4.75, 19.73], [-4.81, 3.86, 20.67], [0.0, 6.21, 21.22], [1.57, 7.19, 22.11], [-0.03, 8.15, 23.05], [1.57, 5.81, 23.62], [0.03, 4.67, 24.45], [-4.85, 3.81, 25.45], [3.2, 6.48, 6.8], [-1.6, 2.32, 7.83], [-3.2, 3.43, 8.69], [4.81, 5.72, 9.35], [3.2, 4.76, 10.23], [-1.6, 3.82, 11.14], [3.2, 6.2, 11.69], [-1.6, 2.38, 12.6], [-3.2, 3.3, 13.53], [4.81, 5.68, 14.06], [3.2, 4.75, 14.98], [-1.6, 3.83, 15.9], [3.2, 6.2, 16.43], [-1.6, 2.38, 17.36], [-3.2, 3.3, 18.28], [4.81, 5.68, 18.81], [3.2, 4.75, 19.73], [-1.6, 3.83, 20.66], [3.18, 6.19, 21.24], [-1.6, 2.38, 22.08], [-3.2, 3.32, 23.01], [4.8, 5.84, 23.67], [3.19, 4.78, 24.35], [-1.51, 3.99, 25.48], [2.65, 6.99, 50.8], [-4.13, 4.99, 49.89], [-1.02, 2.67, 49.87], [1.62, 2.82, 49.02], [-1.62, 5.15, 49.06], [1.28, 5.54, 48.21], [-2.08, 7.91, 48.19], [0.95, 8.5, 47.46], [4.31, 6.08, 47.36], [1.04, 2.08, 46.6], [-2.17, 4.46, 46.6], [0.53, 4.74, 45.64], [-2.69, 7.09, 45.68], [-0.08, 7.27, 44.68], [3.13, 4.89, 44.68], [-0.18, 0.75, 43.85], [-3.38, 3.13, 43.85], [-0.27, 3.74, 43.01], [-3.47, 6.11, 43.01], [-0.79, 6.32, 42.09], [2.41, 3.95, 42.09], [5.09, 4.16, 41.16], [1.89, 6.53, 41.16], [-1.42, 2.39, 40.33], [-4.62, 4.77, 40.33], [-1.5, 5.38, 39.5], [1.7, 3.0, 39.5], [-2.03, 7.96, 38.58], [1.17, 5.59, 38.58], [3.86, 5.8, 37.65], [0.65, 8.17, 37.65], [-2.65, 4.03, 36.82], [0.55, 1.65, 36.82], [-2.74, 7.02, 35.99], [0.46, 4.64, 35.99], [3.14, 4.85, 35.07], [-0.06, 7.22, 35.07], [2.62, 7.43, 34.14], [5.82, 5.06, 34.14], [-3.89, 5.67, 33.31], [-0.69, 3.29, 33.31], [2.43, 3.9, 32.48], [-0.78, 6.28, 32.48], [1.86, 6.51, 31.41], [5.09, 4.1, 31.49], [-5.15, 4.36, 30.54], [-1.83, 1.9, 30.52], [1.33, 2.73, 29.75], [-1.62, 5.1, 29.87], [1.24, 5.63, 28.94], [4.27, 3.19, 28.98], [0.89, 8.38, 27.87], [3.97, 5.95, 28.07], [0.17, 1.39, 26.99], [-3.0, 3.82, 27.8], [-3.2, 6.93, 26.56]], "relaxed_positions_A": [[-3.21, 6.48, 6.8], [-1.6, 7.07, 7.83], [3.2, 3.43, 8.69], [-1.6, 5.72, 9.35], [-3.21, 4.76, 10.23], [4.81, 3.82, 11.14], [-3.2, 6.2, 11.69], [-1.6, 7.13, 12.6], [3.2, 3.3, 13.53], [-1.6, 5.68, 14.06], [-3.2, 4.75, 14.98], [4.81, 3.83, 15.9], [-3.2, 6.2, 16.43], [-1.6, 7.13, 17.36], [3.2, 3.3, 18.28], [-1.6, 5.68, 18.81], [-3.2, 4.75, 19.73], [4.81, 3.82, 20.64], [-3.18, 6.17, 21.2], [-1.58, 7.14, 22.12], [3.19, 3.33, 22.95], [-1.58, 5.78, 23.65], [-3.19, 4.62, 24.55], [4.67, 3.99, 25.47], [-0.0, 1.73, 6.8], [1.6, 2.32, 7.83], [0.0, 3.43, 8.69], [-4.81, 5.72, 9.35], [-0.0, 0.01, 10.23], [1.6, 3.82, 11.14], [0.0, 1.45, 11.69], [1.6, 2.38, 12.6], [0.0, 3.3, 13.53], [-4.81, 5.68, 14.06], [0.0, 0.0, 14.98], [1.6, 3.83, 15.9], [0.0, 1.45, 16.43], [1.6, 2.38, 17.36], [0.0, 3.3, 18.28], [-4.81, 5.68, 18.81], [0.0, 0.0, 19.73], [1.6, 3.8, 20.63], [-0.01, 1.42, 21.2], [1.61, 2.32, 22.09], [0.04, 3.31, 22.96], [-4.78, 5.77, 23.69], [-0.02, 0.04, 24.62], [1.69, 4.16, 25.53], [-0.0, 6.48, 6.8], [1.6, 7.07, 7.83], [0.0, 8.18, 8.69], [1.6, 5.72, 9.35], [-0.0, 4.76, 10.23], [-4.81, 3.82, 11.14], [0.0, 6.2, 11.69], [1.6, 7.13, 12.6], [0.0, 8.05, 13.53], [1.6, 5.68, 14.06], [0.0, 4.75, 14.98], [-4.81, 3.83, 15.9], [0.0, 6.2, 16.43], [1.6, 7.13, 17.36], [0.0, 8.05, 18.28], [1.6, 5.68, 18.81], [0.0, 4.75, 19.73], [-4.81, 3.84, 20.64], [0.01, 6.21, 21.19], [1.58, 7.2, 22.11], [-0.03, 8.17, 23.01], [1.58, 5.79, 23.58], [0.04, 4.67, 24.44], [-4.86, 3.73, 25.35], [3.2, 6.48, 6.8], [-1.6, 2.32, 7.83], [-3.2, 3.43, 8.69], [4.81, 5.72, 9.35], [3.2, 4.76, 10.23], [-1.6, 3.82, 11.14], [3.2, 6.2, 11.69], [-1.6, 2.38, 12.6], [-3.2, 3.3, 13.53], [4.81, 5.68, 14.06], [3.2, 4.75, 14.98], [-1.6, 3.83, 15.9], [3.2, 6.2, 16.43], [-1.6, 2.38, 17.36], [-3.2, 3.3, 18.28], [4.81, 5.68, 18.81], [3.2, 4.75, 19.73], [-1.6, 3.82, 20.63], [3.19, 6.2, 21.21], [-1.6, 2.38, 22.08], [-3.19, 3.35, 22.97], [4.8, 5.83, 23.66], [3.2, 4.76, 24.35], [-1.5, 3.94, 25.42], [2.61, 6.95, 50.76], [-4.17, 4.94, 49.84], [-1.05, 2.63, 49.82], [1.58, 2.78, 48.97], [-1.66, 5.11, 49.02], [1.25, 5.5, 48.17], [-2.11, 7.87, 48.14], [0.91, 8.46, 47.41], [4.27, 6.04, 47.31], [1.01, 2.04, 46.55], [-2.21, 4.41, 46.55], [0.5, 4.7, 45.59], [-2.73, 7.04, 45.63], [-0.11, 7.23, 44.63], [3.09, 4.85, 44.63], [-0.21, 0.71, 43.8], [-3.42, 3.09, 43.8], [-0.3, 3.7, 42.96], [-3.51, 6.07, 42.96], [-0.83, 6.28, 42.04], [2.38, 3.9, 42.04], [5.06, 4.11, 41.12], [1.85, 6.49, 41.12], [-1.45, 2.35, 40.29], [-4.66, 4.72, 40.29], [-1.54, 5.33, 39.45], [1.66, 2.96, 39.45], [-2.07, 7.92, 38.53], [1.14, 5.54, 38.53], [3.82, 5.75, 37.6], [0.62, 8.13, 37.6], [-2.69, 3.99, 36.77], [0.52, 1.61, 36.77], [-2.78, 6.97, 35.94], [0.43, 4.6, 35.94], [3.11, 4.8, 35.02], [-0.1, 7.18, 35.02], [2.58, 7.39, 34.09], [5.79, 5.01, 34.09], [-3.93, 5.62, 33.26], [-0.72, 3.25, 33.26], [2.39, 3.86, 32.43], [-0.81, 6.23, 32.43], [1.82, 6.46, 31.42], [5.05, 4.05, 31.5], [-5.19, 4.32, 30.5], [-1.89, 1.84, 30.5], [1.28, 2.71, 29.7], [-1.65, 5.03, 29.82], [1.23, 5.62, 28.86], [4.23, 3.16, 28.94], [0.85, 8.34, 27.88], [3.89, 5.89, 28.05], [0.16, 1.37, 26.9], [-3.05, 3.75, 27.69], [-3.18, 6.88, 26.57]], "largest_force_eV_per_A": 0.036}, "notes_on_the_results": {"warnings": ["TlBiS₂'s bare levels, and so the dipole, are those of its partly filled plane, and may be far from a real surface's. So may the line-up, where the crystals hardly bond.", "Spin–orbit coupling may close or invert TlBiS₂'s gap, so its edges may be out by a few tenths of an eV.", "In r²SCAN's narrower gaps the two crystals' bands overlap, so charge that passes between them may make the offsets too small.", "The comparison with measurements had no search of the whole zone, and took every spin–orbit shift from r²SCAN, so it doesn't test how the edges of TlBiS₂ are found here."]}, "run_times": ["structure search with the learned potential PET-MAD and D3 (152 atoms): 439 s on 16 vCPUs (AMD EPYC).", "r²SCAN+rVV10 potentials and edges of a bulk crystal in our DFT code, 2 runs (4 to 6 atoms): 6 to 7 s each on 16 vCPUs (Intel Xeon).", "HSE06 band edges of a bulk crystal in our DFT code, 2 runs (4 to 6 atoms): 5 to 9 s each on 16 vCPUs (AMD EPYC, Intel Xeon).", "r²SCAN+rVV10 relaxation of a slab in our DFT code, 5 runs (56 to 152 atoms): 42 to 393 s each on 16 vCPUs (AMD EPYC, Intel Xeon).", "r²SCAN+rVV10 single point of a slab in our DFT code, 5 runs (56 to 152 atoms): 40 to 451 s each on 16 vCPUs (AMD EPYC, Intel Xeon).", "HSE06 band edges of SnO₂, at listed points and over the zone, in our DFT code (6 atoms): 7 s on 16 vCPUs (AMD EPYC).", "HSE06 band edges of TlBiS₂, at listed points and over the zone, in our DFT code (4 atoms): 13 s on 16 vCPUs (AMD EPYC).", "HSE06 band edges of TlBiS₂ over the zone, without and with spin–orbit coupling, each started from r²SCAN, in our DFT code (4 atoms): 46 s on 16 vCPUs (Intel Xeon)."]}